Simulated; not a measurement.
{"film": "amorphous Ga₂O₃", "defect": "one H in an oxygen vacancy", "series": "Single H atoms in oxygen vacancies in amorphous Ga₂O₃, from site to site", "method": "Plane-wave PAW DFT in our DFT code, at the one k-point (¼, ¼, ¼) and at the film's own fixed lattice. r²SCAN found the structures, with the middle of a smooth cutoff at 330 eV in the searches and then at 540 eV. HSE06, DD-PBE0 and HISS are single points at those structures, at 510 eV. DD-PBE0 has 1/ε∞ = 0.307 of exact exchange, by the film's calculated ε∞, and HISS is a double range-separated hybrid. An even number of electrons was relaxed without spin, and then tested for a lower magnetic state in r²SCAN, but in the hybrids only at saddles with a narrow gap. \"HSE06, relaxed\" is no single point, but has each structure converged again in HSE06. At each charge DFT relaxed starting structures about the site, and for a full shell that stayed there a learned potential proposed more. The lowest form at the site was taken, which needn't be the lowest in the cell. Where hops were searched, it then settled, step by step, into any lower minimum that it reaches with its electrons kept, either over less than 0.2 eV or, if that minimum is no hop away, by a way no higher than its lowest hop. Values are for the settled form unless they say otherwise. Only forms with the H on metal were searched, and a hydroxyl beside trapped electrons may lie lower. Further electrons count as the defect's if a metal within 4.2 Å of the H has a good share of them, so their trap may be a new bond beside it. Some starts at −1 moved metals or an O by 1 to 3 Å to make room for one, and how fast such a form arises is unknown. The learned potential followed up only the first round of those starts, and only where that gave a new or lower form. A hop moves an O or H by over 1.5 Å to another site, or changes what an H is bonded to. It keeps any trapped electrons at every minimum and saddle on its way, and in r²SCAN has a barrier back of at least 0.15 eV. Its barrier is r²SCAN's highest saddle over the start, with no zero-point energy or correction for images. Where it has several, those within 0.1 eV of that one were tested too, and some lower ones, as where its prefactor is large. Its rate adds the waiting time over any of them that lengthens the wait by a quarter or more in some method. An untested one may still be the slowest. A rate is along that one way, and counts no time in any minimum but the start. A hop's end may fall further. A single hop may be undone, so these aren't the activation energies of diffusion. Climbing-image nudged elastic bands (NEBs) ran towards the likeliest neighbouring minima. A saddle was sought at each hump, and any that converged was relaxed down both sides, until saddles, or NEBs with no hump, joined the two ends, or a few rounds had run. The lowest hops found are given, with each sort of end in turn. Rates are from harmonic transition-state theory with quantum modes and no thermal expansion, times Skodje and Truhlar's tunnelling factor for a parabolic barrier. A prefactor is one saddle's rate divided by exp(−barrier/kT), so it includes the zero-point energy, which the barrier leaves out. Every method's rate has r²SCAN's prefactor, in which any other mode within 15 cm⁻¹ of zero counts as 15. The modes are the whole cell's, at the lower cutoff. Structures and charges are r²SCAN's. In, Ga and Zn count as bonded to O within 2.65, 2.35 and 2.5 Å, and to H within 2.45, 2.2 and 2.25. A bond to O is broken or made if it passes that by 0.15 Å on both sides. Coordinates are in Å from the O, the vacant site, the H or the middle of two H.", "film's_making": "The film is modelled by 8 cubic, periodic and stoichiometric cells of 180 atoms, with no surface and no hydrogen of their own. A learned potential cooled each from a melt, at 10 K/ps from 1,900 to 700 K, at no pressure. r²SCAN relaxed the cells to zero pressure, though a cube keeps a shear stress of about 1 GPa, and aged them: it put a vacancy (neutral, and +2) or a proton at each O, or a hydride beside each metal atom, relaxed, undid that and relaxed again, and kept any form that was over 0.04 eV lower with no O–O or metal–metal bond. A wider search can still find lower ones. A sputtered or ALD film isn't made so, and its structure may differ.", "known_errors": "At 34 sites r²SCAN's search was repeated with twice the effort and another seed. Of their 50 lowest barriers, 37 stayed within 0.05 eV. The rest moved by a median of 24%, and three several-fold, mostly as the defect began in another form. At the full cutoff and with opposite finite differences, 12 hops' r²SCAN prefactors moved by 0.08 of a decade (root mean square; 20%), but the harmonic approximation itself wasn't tested. Converged again in cells eight times as large, in r²SCAN at the lower cutoff, 61 barriers moved by 0.10 eV (root mean square; 12% of their mean), and most where the defect rearranges the film widely. Nine more had saddles whose filled level lay over r²SCAN's conduction edge or within 0.3 eV of it, and at least four of those ionised. Even with their electrons kept at the defect, the nine fell by 25% on average (17% in HSE06 at those structures), and two by over 75%. At the same structures, 31 r²SCAN barriers differed in VASP by 0.05 eV (root mean square; 6%). Against the RPA at the same structures, 36 barriers of defects with H were on average 12% lower in r²SCAN, and 7 to 8% in HSE06 and DD-PBE0, while HISS's scattered by 12%. For 24 of bare vacancies, the root mean square difference was 5% in HSE06 and DD-PBE0, 10% in r²SCAN and 14% in HISS.", "lab_check": "We found no measured barrier or rate that is known to be this defect's, so these values are unchecked. Models of films' anneals and transistors' drift that were built on like calculations have missed their tests against measurements.", "cell": {"atoms": "Ga72 O108", "side_Å": 12.82, "film's_density_g/cm³": 5.26}, "site": "cell 4, site 104 (Ga3), an O that was chosen at random, apart from its cell's others", "charges": [{"charge": "+1", "start": {"vacant_O_site_in_the_perfect_film": {"its_metals_(and_how_many_O_each_has)": "Ga at 1.84 Å (4 O), Ga at 1.84 Å (5 O), Ga at 1.91 Å (5 O)", "Bader_charge_e": -1.31, "electron's_potential_energy_over_the_mean_at_O_eV": -0.7}, "hydrogen_is": "H on metal", "hydrogen": [{"nearest_O_Å": 2.33, "its_metals": "Ga at 1.61 Å (3 O), Ga at 1.77 Å (5 O)", "Bader_charge_e": -0.47}]}, "search": "48 relaxations at neighbouring places, 45 NEBs and 58 saddles", "hops": [{"hop": "H moves among the metals, but ends on the same ones", "saddles_on_the_way": 2, "at_the_highest": "a rearrangement on the way", "H_moves_Å": [1.74], "film's_change": {"furthest_move": "O by 1.72 Å", "move_over_0.5_Å": "5 O and 6 Ga", "bonds_broken": "5 Ga–O", "bonds_made": "4 Ga–O"}, "saddle": {"its_unstable_mode_moves_most": "Ga", "hydrogen": [{"nearest_O_Å": 2.341, "its_metals": "Ga at 1.57 Å (3 O), Ga at 1.81 Å (5 O)", "Bader_charge_e": -0.45}], "moving_O's_metals": "Ga at 1.78 Å (4 O), Ga at 2.03 Å (5 O)", "atoms_within_3.5_Å_of_the_moving_O_xyz": "O 0.00 0.00 0.00; Ga 0.53 -1.57 0.64; Ga 1.68 1.10 -0.29; H 2.14 -0.60 -0.74; Ga -2.14 -0.40 1.05; O -1.18 -1.99 1.30; O -1.40 1.02 -2.08; O 0.92 2.59 0.46; O 2.25 0.76 1.73; Ga -1.13 -0.64 -2.84; O 1.55 1.71 -2.20; O -0.27 1.46 2.97; O 1.44 -2.05 2.20; O 0.99 -3.19 -0.14; O 0.30 -1.83 -2.79; O -3.33 0.46 -0.11; Ga 1.25 2.26 2.26; Ga -0.15 2.32 -2.57", "imaginary_wavenumber_cm⁻¹": 126}, "end": {"hydrogen_is": "H on metal", "hydrogen": [{"nearest_O_Å": 2.092, "its_metals": "Ga at 1.67 Å (4 O), Ga at 1.75 Å (4 O)", "Bader_charge_e": -0.5}]}, "end_over_the_start_eV": {"r²SCAN": 0.54, "HSE06": 0.44, "DD-PBE0": 0.36, "HISS": 0.36, "HSE06, relaxed": 0.43}, "barrier_eV": {"r²SCAN": 0.89, "HSE06": 0.88, "DD-PBE0": 0.86, "HISS": 0.87, "HSE06, relaxed": 0.88}, "barrier's_range_across_methods": {"eV": 0.03, "percent_of_their_mean": 3}, "zero-point_change_eV": 0.01, "other_saddles_that_slow_it": [{"over_r²SCAN's_highest_eV": {"r²SCAN": -0.04, "HSE06": -0.12, "DD-PBE0": -0.17, "HISS": -0.23}, "imaginary_wavenumber_cm⁻¹": 127, "zero-point_change_eV": 0.08, "prefactor_THz": {"100 °C": 0.37, "250 °C": 0.64, "400 °C": 0.83}}], "rates": {"100 °C": {"prefactor_THz": 2.5, "log10_of_the_rate_per_second": {"r²SCAN": -0.1, "HSE06": 0.5, "DD-PBE0": 0.8, "HISS": 0.6, "HSE06, relaxed": 0.5}, "range_in_decades": 0.9, "H's_rate_over_D's": 0.9}, "250 °C": {"prefactor_THz": 2.9, "log10_of_the_rate_per_second": {"r²SCAN": 3.4, "HSE06": 3.9, "DD-PBE0": 4.1, "HISS": 4.1, "HSE06, relaxed": 3.9}, "range_in_decades": 0.7, "H's_rate_over_D's": 0.9}, "400 °C": {"prefactor_THz": 3.1, "log10_of_the_rate_per_second": {"r²SCAN": 5.4, "HSE06": 5.7, "DD-PBE0": 6.0, "HISS": 5.9, "HSE06, relaxed": 5.7}, "range_in_decades": 0.6, "H's_rate_over_D's": 0.9}}, "notes": ["Its rates, and H's over D's (in r²SCAN), count the other saddle given too, while the barrier and the prefactor beside them are those of r²SCAN's highest alone. A height over it is from single points at both saddles, as the search left them, with spin tested only at a narrow gap. Relaxed HSE06 takes HSE06's."]}, {"hop": "from H on metal to a hydroxyl", "saddles_on_the_way": 1, "H_moves_Å": [2.21], "film's_change": {"furthest_move": "O by 0.44 Å", "bonds_broken": "2 Ga–O", "bonds_made": "1 Ga–O"}, "saddle": {"its_unstable_mode_moves_most": "H", "hydrogen": [{"nearest_O_Å": 1.437, "next_O_Å": 2.36, "between_those_O_Å": 2.7, "nearest_O's_metals": "Ga at 1.82 Å (4 O), Ga at 1.91 Å (5 O)", "its_metals": "Ga at 1.80 Å (4 O), Ga at 1.82 Å (3 O)", "Bader_charge_e": -0.08}], "atoms_within_3.5_Å_of_the_moving_H_xyz": "H 0.00 0.00 0.00; O -0.21 1.21 -0.75; Ga 0.12 0.44 1.74; Ga 0.95 -1.54 -0.20; O 0.83 -0.95 -2.00; O -1.73 -0.48 1.92; Ga 0.99 1.10 -2.24; O 2.00 1.13 1.44; Ga -1.91 1.84 -0.89; O 2.77 -1.23 0.15; O -1.61 -2.33 -1.21; O -0.73 2.02 2.23; O -3.12 0.51 -0.38; Ga -0.65 -1.76 -2.80; Ga -2.99 -1.10 -1.27; O -2.11 -0.36 -2.73", "imaginary_wavenumber_cm⁻¹": 1162}, "end": {"hydrogen_is": "a hydroxyl", "hydrogen": [{"nearest_O_Å": 0.974, "next_O_Å": 2.0, "between_those_O_Å": 2.58, "nearest_O's_metals": "Ga at 1.87 Å (4 O), Ga at 2.00 Å (5 O)", "Bader_charge_e": 0.57}], "trapped_electrons": {"of_the_highest_filled_level": "Ga with 3 O has 21% (and gains 0.70 e), Ga with 4 O has 16% (and gains 0.48 e)", "closest_of_those_metals": "Ga–Ga at 2.60 Å, against 3.11 in the perfect film"}}, "end_over_the_start_eV": {"r²SCAN": 0.35, "HSE06": 0.28, "DD-PBE0": 0.32, "HISS": 0.44, "HSE06, relaxed": 0.19}, "barrier_eV": {"r²SCAN": 1.21, "HSE06": 1.27, "DD-PBE0": 1.34, "HISS": 1.51, "HSE06, relaxed": 1.27}, "barrier's_range_across_methods": {"eV": 0.3, "percent_of_their_mean": 23}, "zero-point_change_eV": -0.08, "rates": {"100 °C": {"prefactor_THz": 140.0, "log10_of_the_rate_per_second": {"r²SCAN": -2.2, "HSE06": -3.0, "DD-PBE0": -4.0, "HISS": -6.3, "HSE06, relaxed": -3.0}, "range_in_decades": 4.0, "H's_rate_over_D's": 3.4}, "250 °C": {"prefactor_THz": 50.0, "log10_of_the_rate_per_second": {"r²SCAN": 2.0, "HSE06": 1.5, "DD-PBE0": 0.7, "HISS": -0.9, "HSE06, relaxed": 1.5}, "range_in_decades": 2.9, "H's_rate_over_D's": 2.1}, "400 °C": {"prefactor_THz": 33.0, "log10_of_the_rate_per_second": {"r²SCAN": 4.4, "HSE06": 4.0, "DD-PBE0": 3.5, "HISS": 2.2, "HSE06, relaxed": 4.0}, "range_in_decades": 2.2, "H's_rate_over_D's": 1.8}}}, {"hop": "from H on metal to a hydroxyl", "saddles_on_the_way": 1, "H_moves_Å": [2.76], "film's_change": {"furthest_move": "Ga by 0.36 Å"}, "saddle": {"its_unstable_mode_moves_most": "H", "hydrogen": [{"nearest_O_Å": 1.294, "next_O_Å": 2.74, "between_those_O_Å": 3.59, "nearest_O's_metals": "Ga at 1.81 Å (4 O), Ga at 1.96 Å (4 O)", "Bader_charge_e": 0.08}], "atoms_within_3.5_Å_of_the_moving_H_xyz": "H 0.00 0.00 0.00; O -1.10 0.02 0.69; Ga 1.13 1.41 0.25; Ga 1.65 -0.84 -1.13; Ga -0.71 -1.62 1.37; O 0.70 2.09 -1.62; O -0.75 -1.61 -2.20; O 1.34 1.00 2.33; O 0.03 2.72 0.97; O -2.30 1.23 -1.44; O -0.14 -3.12 0.51; Ga -2.16 -0.41 -2.28; Ga -2.78 0.15 1.70; O 1.61 -0.16 -2.88; O 2.82 -1.00 1.50; Ga -1.05 2.54 -1.96; O 0.37 -1.86 2.84; O 1.53 -2.71 -1.41", "imaginary_wavenumber_cm⁻¹": 1298}, "end": {"hydrogen_is": "a hydroxyl", "hydrogen": [{"nearest_O_Å": 1.004, "next_O_Å": 1.57, "between_those_O_Å": 2.56, "nearest_O's_metals": "Ga at 1.89 Å (4 O), Ga at 1.91 Å (4 O)", "Bader_charge_e": 0.64}], "trapped_electrons": {"of_the_highest_filled_level": "Ga with 3 O has 20% (and gains 0.68 e), Ga with 4 O has 15% (and gains 0.47 e)", "closest_of_those_metals": "Ga–Ga at 2.58 Å, against 3.11 in the perfect film"}}, "end_over_the_start_eV": {"r²SCAN": 0.16, "HSE06": 0.08, "DD-PBE0": 0.12, "HISS": 0.23, "HSE06, relaxed": 0.08}, "barrier_eV": {"r²SCAN": 1.46, "HSE06": 1.47, "DD-PBE0": 1.53, "HISS": 1.66, "HSE06, relaxed": 1.47}, "barrier's_range_across_methods": {"eV": 0.2, "percent_of_their_mean": 13}, "zero-point_change_eV": -0.09, "rates": {"100 °C": {"prefactor_THz": 570.0, "log10_of_the_rate_per_second": {"r²SCAN": -5.0, "HSE06": -5.0, "DD-PBE0": -5.9, "HISS": -7.7, "HSE06, relaxed": -5.0}, "range_in_decades": 2.7, "H's_rate_over_D's": 4.8}, "250 °C": {"prefactor_THz": 150.0, "log10_of_the_rate_per_second": {"r²SCAN": 0.1, "HSE06": 0.1, "DD-PBE0": -0.5, "HISS": -1.8, "HSE06, relaxed": 0.1}, "range_in_decades": 1.9, "H's_rate_over_D's": 2.4}, "400 °C": {"prefactor_THz": 96.0, "log10_of_the_rate_per_second": {"r²SCAN": 3.0, "HSE06": 3.0, "DD-PBE0": 2.5, "HISS": 1.6, "HSE06, relaxed": 3.0}, "range_in_decades": 1.5, "H's_rate_over_D's": 1.9}}}]}], "note_on_the_runs": "A run of rough relaxations has up to four, with the time of all and the steps of the longest.", "run_times": ["rough r²SCAN relaxations of a search, in our DFT code, 18 runs (180 atoms): 320 to 772 s each on 8 vCPUs (AMD EPYC).", "rough r²SCAN bands, with their saddles and descents, in our DFT code, 45 runs (180 atoms): 174 to 3,777 s each on 8 vCPUs (AMD EPYC, Intel Xeon).", "r²SCAN saddle search and single point, in our DFT code, 3 runs (180 atoms): 306 to 358 s each on 8 vCPUs (AMD EPYC).", "single points in HSE06, DD-PBE0, HISS, with the search for lower states, in our DFT code, 6 runs (180 atoms): 36 to 63 s each on one H200.", "HSE06 saddle search and single point, in our DFT code, 3 runs (180 atoms): 24 to 28 s each on one H200.", "r²SCAN relaxation and single point, in our DFT code, 3 runs (180 atoms): 211 to 356 s each on 8 vCPUs (AMD EPYC).", "HSE06 relaxation and single point, in our DFT code, 3 runs (180 atoms): 23 to 25 s each on one H200.", "the whole cell's rough r²SCAN force constants, by finite differences, in our DFT code, 4 runs (180 atoms): 160 to 176 s each on one H200.", "the whole cell's rough r²SCAN force constants, by finite differences, in our DFT code (180 atoms): 190 s on one H100.", "single points in r²SCAN, HSE06, DD-PBE0, HISS, with the search for lower states, in our DFT code, 2 runs (180 atoms): 38 to 57 s each on one H100."]}